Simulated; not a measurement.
{"material": "amorphous As₂₉Ga₈Si₅Se₅₈", "family": "chalcogenide glasses", "design": {"Ge": 0, "As": 29, "Sb": 0, "Si": 5, "Ga": 8, "chalcogens": {"Se": 100}}, "nominal_atomic_percent": {"As": 29, "Ga": 8, "Si": 5, "Se": 58.0}, "method": "One small cell of this glass, which a learned potential quenched from the melt. r²SCAN-D3 in the DFT code relaxed the atoms without spin, in a cell whose volume the potential had set, and HSE06 was run on the result. A gap lies between a cell's highest filled and lowest empty levels at Γ. The gap without tail states leaves about four orbitals per hundred atoms out of each band. The formation energy is from the elements' crystals, with no correction. The quench is many orders of magnitude faster than any real melt's, and the glass has no hydrogen or pores, so a deposited film may be denser or lighter. This composition may crystallise or unmix when it is really melted. In tests r²SCAN-D3 lowered the potential's resting cells by 20 to 75 meV/atom, so the potential's structures are approximate.", "check_against_measurements": "None of these values has been checked against measurements.", "atoms_in_the_cell": {"As": 24, "Ga": 6, "Se": 47, "Si": 4}, "shows_crystalline_order": false, "formation_energy_ev_per_atom": -0.163, "r2scan_gap_ev": 1.009, "r2scan_gap_without_tail_states_ev": 1.727, "hse06_gap_ev": 1.422, "hse06_gap_without_tail_states_ev": 2.242, "relaxation": {"converged": true, "steps": 19, "energy_change_ev": -1.433, "largest_force_left_ev_per_angstrom": 0.036}, "structure_from_the_learned_potential": {"cubic_cell_side_angstrom": 13.396, "positions_angstrom": {"As": [[3.274, 8.235, 7.695], [0.012, 1.578, 7.464], [3.424, 5.462, 2.744], [1.94, 12.074, 11.976], [11.607, 7.754, 3.449], [12.152, 3.43, 4.933], [2.848, 2.883, 0.56], [3.982, 5.088, 0.375], [12.013, 11.709, 7.523], [5.373, 8.428, 9.004], [8.245, 8.607, 1.058], [3.809, 5.805, 10.407], [10.259, 8.289, 7.253], [6.721, 2.789, 8.658], [7.683, 8.163, 12.06], [12.39, 7.934, 8.529], [4.013, 0.398, 9.136], [2.322, 12.014, 6.578], [11.345, 3.9, 0.731], [1.324, 3.799, 12.176], [10.851, 0.91, 2.128], [5.645, 5.97, 8.672], [10.983, 7.878, 10.566], [5.28, 1.861, 11.994]], "Ga": [[10.337, 2.203, 8.28], [0.703, 9.621, 0.997], [11.052, 11.222, 0.445], [13.378, 10.757, 11.19], [6.097, 7.526, 5.676], [9.995, 10.239, 10.38]], "Se": [[5.539, 8.025, 3.369], [3.386, 10.322, 11.159], [7.743, 10.365, 11.139], [11.283, 1.393, 6.082], [9.8, 10.638, 7.895], [9.32, 12.642, 1.297], [11.131, 5.194, 6.232], [13.176, 11.76, 1.37], [0.099, 10.148, 8.76], [0.481, 8.11, 2.861], [1.8, 3.645, 2.577], [4.23, 11.681, 7.999], [5.376, 7.821, 12.66], [12.434, 2.731, 9.298], [7.467, 0.529, 7.973], [9.32, 0.316, 9.368], [6.612, 9.268, 7.153], [12.114, 1.671, 0.19], [1.779, 0.203, 10.142], [7.17, 3.046, 11.031], [9.194, 7.175, 9.111], [3.066, 10.618, 4.732], [7.932, 6.049, 5.18], [3.085, 13.17, 1.862], [5.494, 4.272, 3.152], [6.099, 12.678, 3.67], [6.417, 1.455, 0.696], [3.121, 0.663, 5.519], [3.087, 9.413, 1.503], [0.075, 8.677, 12.31], [8.71, 3.912, 7.922], [11.991, 5.644, 11.145], [12.718, 6.731, 5.347], [9.518, 2.947, 1.963], [11.306, 12.014, 11.442], [0.825, 3.399, 6.119], [2.013, 7.006, 9.304], [12.723, 10.725, 5.437], [10.55, 8.847, 0.483], [4.219, 6.165, 6.655], [8.357, 6.205, 1.485], [10.806, 9.915, 4.369], [6.129, 11.242, 0.378], [10.17, 4.495, 12.052], [2.851, 3.606, 10.257], [5.523, 13.135, 10.905], [1.938, 6.028, 12.893]], "Si": [[5.33, 13.035, 1.551], [4.404, 9.846, 13.136], [6.838, 6.153, 3.193], [3.852, 12.606, 3.947]]}}, "structure_relaxed_by_dft": {"cubic_cell_side_angstrom": 13.396, "positions_angstrom": {"As": [[3.341, 8.126, 7.599], [0.393, 2.167, 7.634], [3.402, 5.206, 2.857], [1.885, 12.254, 11.741], [11.466, 7.6, 3.522], [12.525, 3.882, 5.051], [2.99, 2.853, 0.377], [4.114, 5.095, 0.49], [12.069, 11.5, 7.597], [5.476, 8.351, 8.85], [8.12, 8.576, 1.211], [3.997, 5.599, 10.318], [10.273, 8.071, 7.554], [6.786, 2.449, 8.337], [7.593, 8.195, 12.2], [12.371, 7.752, 8.853], [3.77, 0.582, 8.984], [2.412, 11.893, 6.525], [11.252, 3.841, 1.097], [1.362, 3.924, 12.156], [10.867, 0.766, 2.47], [5.671, 5.811, 8.473], [10.959, 7.921, 10.865], [5.266, 2.269, 11.837]], "Ga": [[10.482, 2.273, 8.11], [0.525, 9.513, 1.029], [10.902, 11.188, 0.704], [13.357, 10.831, 11.275], [6.198, 7.542, 5.434], [9.932, 10.244, 10.587]], "Se": [[5.396, 7.837, 3.192], [3.371, 10.461, 11.084], [7.65, 10.314, 11.068], [11.93, 1.632, 6.071], [9.91, 10.528, 8.067], [9.268, 12.777, 1.356], [11.26, 5.339, 6.469], [13.067, 11.655, 1.546], [0.103, 9.937, 8.839], [0.263, 7.788, 2.673], [1.929, 3.317, 2.513], [4.478, 11.988, 7.789], [5.234, 7.936, 12.499], [12.391, 3.118, 9.301], [7.584, 0.171, 8.123], [9.635, 0.357, 9.225], [6.711, 9.219, 7.016], [12.269, 1.703, 0.69], [1.503, 13.292, 9.619], [7.253, 3.071, 10.62], [9.246, 6.922, 9.378], [3.177, 10.647, 4.605], [8.104, 6.198, 4.936], [2.981, 13.132, 1.653], [5.55, 4.098, 3.304], [5.876, 13.193, 3.625], [6.388, 1.535, 0.488], [2.492, 0.604, 5.305], [2.91, 9.344, 1.392], [0.078, 8.673, 12.191], [8.642, 3.611, 7.402], [11.946, 5.888, 11.974], [12.77, 6.825, 5.419], [9.598, 2.841, 2.558], [11.233, 11.92, 11.631], [1.218, 3.976, 6.221], [2.283, 7.029, 9.396], [12.5, 10.892, 5.282], [10.447, 8.818, 0.65], [4.32, 6.153, 6.46], [8.1, 6.129, 1.211], [10.657, 9.773, 4.394], [6.007, 11.243, 0.43], [10.454, 4.149, 12.146], [2.697, 3.56, 10.053], [4.975, 0.055, 10.983], [2.107, 6.065, 12.895]], "Si": [[5.251, 13.172, 1.416], [4.26, 9.942, 13.105], [6.788, 6.029, 3.106], [3.644, 12.735, 3.806]]}}, "run_times": ["a learned potential's quench at 0.5 K/ps in LAMMPS, 4 melts to a run, 4 runs (400 atoms): 5,657 to 5,842 s each on 4 vCPUs (AMD EPYC).", "a learned potential's quench of 6 small cells in LAMMPS (81 atoms): 208 s on 4 vCPUs (AMD EPYC).", "r²SCAN-D3 relaxation, 6 runs (81 atoms): 57 to 414 s each on 16 vCPUs (AMD EPYC, Intel Xeon).", "r²SCAN-D3 single point, 6 runs (81 atoms): 9 to 54 s each on 16 vCPUs (AMD EPYC, Intel Xeon).", "HSE06 single point, 6 runs (81 atoms): 29 to 88 s each on 16 vCPUs (AMD EPYC, Intel Xeon)."]}